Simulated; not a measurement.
{"formula": "CuGaMo2O8", "space_group": "C2/c", "property": "orbital make-up of the electronic states", "method": {"name": "r²SCAN, with Löwdin's projections of the states", "program": "our DFT code", "known_error": "In our tests on 61 crystals, our DFT code and VASP agreed within 0.05 eV on a centre and 1 point on a share nine times in ten, but another choice of orbitals often changes a share by 10 to 60% of itself, and typically moves a centre by 0.1 eV, or by 0.3 for an early metal's d and 0.7 for a metal's p."}, "notes": ["Our DFT code projects the states on free atoms' orbitals, made orthogonal by Löwdin's method, and our own script averages over energy, so counts and shares are approximate.", "A shell's centre is the mean energy of the middle 80% of its filled states, over all its element's atoms, and its marks are the means around their 10% and 90% points. Its count includes its share of the bonds, so a formally empty shell has one too.", "What a shell has below the lowest energy that is counted, as in the 2s bands of N, O and F, is left out, so its count can be short.", "Energies are from the valence-band top, and states are counted down to −12 eV, or −17 for Ga 4s. A shell may have gaps between its marks, so its centre is a mean and needn't be a level. Weight in a distant band can pull a mark far out, and the centre too.", "The shares of the highest filled and the lowest empty state are means over any states that are degenerate with them. Those within 0.3 eV can differ, since a flatter band nearby can outweigh that state.", "The rest of the states lies in shells that aren't named, such as most elements' outer s, or in no orbital, as between the atoms. Most metals' empty p shells aren't projected on, so their neighbours' counts and shares take in part of that weight.", "The remaining notes are on the crystal's structure and ground state.", "r²SCAN puts Cu's and Ag's filled d levels too high, so such a compound's gap is typically 0.8 to 1.5 eV too narrow, and can close."], "values": {"filled_shells": {"Cu 3d": {"electrons_per_atom": 9.5, "centre_eV": -1.13, "lower_mark_eV": -3.6, "upper_mark_eV": -0.3}, "Ga 4s": {"electrons_per_atom": 0.5, "centre_eV": -8.23, "lower_mark_eV": -9.0, "upper_mark_eV": -4.8}, "Ga 4p": {"electrons_per_atom": 0.7, "centre_eV": -6.44, "lower_mark_eV": -7.8, "upper_mark_eV": -3.9}, "Mo 4d": {"electrons_per_atom": 3.4, "centre_eV": -6.07, "lower_mark_eV": -7.9, "upper_mark_eV": -2.3}, "O 2p": {"electrons_per_atom": 4.8, "centre_eV": -4.77, "lower_mark_eV": -7.4, "upper_mark_eV": -2.8}}, "shares_within_0.3_eV_of_the_valence_band_top_percent": {"Cu 3d": 69, "O 2p": 21, "Mo 4d": 7, "the rest": 3}, "shares_within_0.3_eV_of_the_conduction_band_bottom_percent": {"Mo 4d": 65, "O 2p": 21, "Cu 3d": 4, "Ga 4s": 3, "Ga 4p": 1, "the rest": 6}, "shares_of_the_highest_filled_state_percent": {"Cu 3d": 70, "O 2p": 24, "Mo 4d": 2, "the rest": 3}, "shares_of_the_lowest_empty_state_percent": {"Mo 4d": 65, "O 2p": 18, "Cu 3d": 6, "Ga 4s": 3, "the rest": 7}}, "structure": {"cell": {"a": 9.187, "b": 11.347, "c": 4.879, "beta": 90.19}, "sites": [["Cu", "4e", 0, 0.1611, 0.25], ["Ga", "4e", 0, 0.6634, 0.25], ["Mo", "8f", 0.2478, 0.0927, 0.7475], ["O", "8f", 0.1186, 0.3164, 0.0832], ["O", "8f", 0.1203, 0.195, 0.6037], ["O", "8f", 0.1355, 0.4406, 0.5754], ["O", "8f", 0.142, 0.0501, 0.0567]], "relaxed_in": "r²SCAN", "starting_structure": "a guess, made by putting other elements into another crystal's structure, and relaxing or resizing it with learned potentials"}, "ground_state": {"method": "r²SCAN", "program": "our DFT code", "energy_above_hull_meV_per_atom": 0, "magnetic_order": "none"}, "run_times": {"this_property": ["Our DFT code, r²SCAN single point with density of states (24 atoms, 96 k-points, 768-point k-mesh for the density of states): 50 s on 16 vCPUs (AMD EPYC)."]}}